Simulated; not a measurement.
{"material": "amorphous Si₉₁Sc₉ oxide", "family": "silicate, aluminate and oxynitride glasses", "design": {"Al": 0, "Mg": 0, "Sr": 0, "La": 0, "Y": 0, "Sc": 9, "Ta": 0, "Ti": 0, "nitrogen": 0}, "nominal_atomic_percent": {"Si": 30.8, "Sc": 3.05, "O": 66.16}, "method": "One small cell of this glass, which a learned potential quenched from the melt. r²SCAN in the DFT code relaxed the atoms without spin, in a cell whose volume the potential had set, and HSE06 was run on the result. A gap lies between a cell's highest filled and lowest empty levels at Γ, so tail and defect states count. The formation energy is from the elements' crystals and O₂ and N₂ molecules, with no correction. The quench is many orders of magnitude faster than any real melt's, and the glass has no hydrogen or pores, so a deposited film may be denser or lighter. This composition may crystallise or unmix when it is really melted.", "check_against_measurements": "None of these values has been checked against measurements.", "atoms_in_the_cell": {"O": 53, "Sc": 2, "Si": 25}, "shows_crystalline_order": false, "formation_energy_ev_per_atom": -2.946, "r2scan_gap_ev": 5.374, "hse06_gap_ev": 6.605, "relaxation": {"converged": true, "steps": 4, "energy_change_ev": -0.056, "largest_force_left_ev_per_angstrom": 0.046}, "structure_from_the_learned_potential": {"cubic_cell_side_angstrom": 10.631, "positions_angstrom": {"O": [[6.574, 0.09, 8.743], [1.46, 1.703, 8.28], [4.132, 6.521, 0.47], [5.652, 2.627, 8.589], [3.846, 3.882, 0.92], [4.551, 6.994, 7.316], [0.259, 10.607, 6.62], [4.164, 0.64, 9.493], [9.765, 6.596, 2.735], [6.365, 5.064, 7.739], [0.236, 2.655, 6.192], [6.109, 8.128, 1.027], [0.132, 7.112, 5.187], [1.739, 0.095, 10.36], [4.841, 0.853, 6.941], [10.175, 1.662, 10.165], [8.083, 6.468, 0.598], [1.608, 8.322, 3.069], [3.476, 9.332, 6.514], [9.84, 4.723, 4.721], [1.998, 7.25, 7.201], [7.085, 3.861, 4.117], [7.988, 3.521, 9.329], [2.307, 3.14, 2.8], [4.148, 7.903, 2.696], [10.617, 7.131, 0.504], [6.616, 10.422, 2.517], [6.968, 1.121, 4.627], [2.484, 5.802, 3.008], [10.249, 8.079, 7.579], [1.801, 2.694, 0.114], [8.063, 8.851, 10.12], [9.74, 4.488, 1.021], [9.117, 10.383, 8.433], [3.493, 1.179, 1.345], [4.537, 0.074, 4.456], [7.9, 0.634, 0.261], [2.451, 1.092, 5.868], [6.317, 7.147, 9.289], [7.032, 7.542, 6.883], [4.283, 4.277, 4.213], [0.225, 5.319, 7.035], [3.292, 7.241, 4.985], [8.277, 1.83, 2.425], [5.728, 2.578, 2.689], [1.83, 4.364, 5.126], [9.28, 9.892, 2.149], [8.194, 6.973, 4.7], [3.753, 9.214, 0.455], [5.683, 5.232, 2.181], [5.853, 4.664, 10.237], [6.492, 9.025, 4.743], [8.715, 9.333, 5.956]], "Sc": [[0.069, 8.482, 1.916], [8.895, 2.865, 0.279]], "Si": [[5.625, 4.105, 3.333], [6.506, 3.957, 8.943], [2.824, 7.353, 3.446], [2.86, 2.693, 1.329], [9.612, 6.296, 4.342], [3.797, 0.177, 5.918], [8.053, 0.237, 1.863], [5.312, 1.07, 8.453], [1.09, 1.53, 9.851], [0.359, 4.223, 5.799], [0.483, 6.934, 6.796], [6.054, 6.66, 7.788], [4.86, 5.098, 0.765], [2.704, 4.39, 3.781], [4.52, 7.965, 1.145], [1.093, 1.364, 6.741], [9.759, 9.595, 7.17], [3.331, 0.09, 0.124], [7.162, 7.597, 10.567], [6.103, 10.444, 4.087], [7.132, 2.309, 3.535], [9.581, 6.064, 1.116], [7.61, 8.219, 5.56], [7.926, 10.33, 9.511], [3.364, 7.722, 6.505]]}}, "structure_relaxed_by_dft": {"cubic_cell_side_angstrom": 10.631, "positions_angstrom": {"O": [[6.573, 0.087, 8.734], [1.454, 1.695, 8.289], [4.128, 6.52, 0.455], [5.648, 2.631, 8.593], [3.84, 3.877, 0.929], [4.559, 6.995, 7.303], [0.268, 10.606, 6.627], [4.156, 0.643, 9.493], [9.775, 6.612, 2.741], [6.376, 5.055, 7.743], [0.247, 2.664, 6.198], [6.108, 8.14, 1.021], [0.15, 7.121, 5.193], [1.73, 0.096, 10.363], [4.848, 0.854, 6.936], [10.167, 1.648, 10.171], [8.081, 6.469, 0.607], [1.615, 8.323, 3.035], [3.48, 9.338, 6.515], [9.869, 4.736, 4.713], [2.007, 7.264, 7.199], [7.073, 3.846, 4.091], [7.985, 3.506, 9.353], [2.302, 3.126, 2.808], [4.149, 7.89, 2.686], [10.605, 7.153, 0.518], [6.598, 10.423, 2.522], [6.968, 1.125, 4.624], [2.483, 5.794, 3.006], [10.264, 8.083, 7.587], [1.781, 2.687, 0.13], [8.066, 8.853, 10.119], [9.727, 4.491, 1.054], [9.12, 10.383, 8.437], [3.479, 1.173, 1.348], [4.545, 0.072, 4.465], [7.875, 0.646, 0.251], [2.454, 1.096, 5.877], [6.309, 7.146, 9.293], [7.048, 7.534, 6.892], [4.289, 4.261, 4.199], [0.241, 5.33, 7.033], [3.294, 7.246, 4.97], [8.261, 1.829, 2.413], [5.708, 2.559, 2.674], [1.843, 4.366, 5.128], [9.248, 9.887, 2.121], [8.219, 6.98, 4.709], [3.745, 9.21, 0.457], [5.68, 5.225, 2.166], [5.852, 4.665, 10.242], [6.501, 9.028, 4.758], [8.72, 9.342, 5.972]], "Sc": [[0.066, 8.498, 1.911], [8.907, 2.876, 0.294]], "Si": [[5.616, 4.091, 3.306], [6.51, 3.953, 8.95], [2.821, 7.345, 3.434], [2.851, 2.687, 1.335], [9.64, 6.309, 4.341], [3.799, 0.178, 5.923], [8.031, 0.231, 1.848], [5.312, 1.072, 8.456], [1.078, 1.531, 9.86], [0.375, 4.235, 5.802], [0.494, 6.942, 6.797], [6.055, 6.646, 7.789], [4.845, 5.096, 0.757], [2.71, 4.38, 3.775], [4.514, 7.957, 1.131], [1.098, 1.366, 6.748], [9.767, 9.593, 7.181], [3.319, 0.094, 0.126], [7.167, 7.602, 10.565], [6.11, 10.442, 4.097], [7.11, 2.299, 3.515], [9.58, 6.066, 1.123], [7.631, 8.218, 5.574], [7.921, 10.332, 9.512], [3.374, 7.727, 6.494]]}}, "run_times": ["a learned potential's quench at 7 K/ps in LAMMPS, 4 melts to a run, 4 runs (399 atoms): 3,939 to 4,298 s each on 4 vCPUs (AMD EPYC).", "a learned potential's quench of 6 small cells in LAMMPS (80 atoms): 202 s on 4 vCPUs (AMD EPYC).", "r²SCAN relaxation, 6 runs (80 to 82 atoms): 20 to 46 s each on 16 vCPUs (AMD EPYC, Intel Xeon).", "r²SCAN single point, 6 runs (80 to 82 atoms): 6 to 11 s each on 16 vCPUs (AMD EPYC, Intel Xeon).", "HSE06 single point, 6 runs (80 to 82 atoms): 11 to 22 s each on 16 vCPUs (AMD EPYC, Intel Xeon)."]}